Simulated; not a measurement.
{"formula": "Rb6PaO6", "space_group": "R-3", "property": "magnetic ordering temperature, exchange couplings and magnons", "method": {"name": "r²SCAN linear response, with a classical Monte Carlo", "program": "The DFT code and UppASD 6.0.2"}, "notes": ["These values belong to the calculated collinear order, which may well not be the real one, and another order would have others.", "The spins are turned slightly, with all the electrons free to relax, and the energy is mapped on E = −Σ J e·e over pairs of unit vectors, so a positive J favours parallel spins.", "The Curie–Weiss temperature is much rougher than an ordering temperature, and can have the wrong sign where couplings compete.", "A coupling's neighbours are the number of such pairs that an atom of its first site has, on average.", "The values leave out spin–orbit coupling.", "The remaining notes are on the crystal's structure and ground state.", "Few compounds of Pa have been made, so a missing competing phase is likelier than usual.", "Without a U, r²SCAN can turn an insulating oxide or halide with moments into a metal.", "r²SCAN can give a metal moments that are too large, or that the real one lacks, and can choose the wrong order."], "caution": "Some of these results are doubtful; see the notes after them.", "values": {"curie_temperature_K": 37, "mean_field_temperature_K": 104, "curie_weiss_temperature_K": 104, "model_keeps_the_order": true, "magnon_bandwidth_meV": 546, "spin_wave_stiffness_meV_Å2": 288, "exchange_stiffness_pJ_per_m": 0.4, "mean_spins_with_what_they_induce_μB": {"O": 0.17}, "chief_couplings": [{"pair": "O–O", "distance_Å": 3.07, "neighbours": 2, "J_meV": 1.4}, {"pair": "O–O", "distance_Å": 3.1, "neighbours": 2, "J_meV": 2.7}, {"pair": "O–O", "distance_Å": 4.14, "neighbours": 1, "J_meV": 0.26}, {"pair": "O–O", "distance_Å": 4.36, "neighbours": 1, "J_meV": 15.9}, {"pair": "O–O", "distance_Å": 4.49, "neighbours": 2, "J_meV": 0.27}, {"pair": "O–O", "distance_Å": 5.58, "neighbours": 2, "J_meV": 0.33}, {"pair": "O–O", "distance_Å": 5.97, "neighbours": 2, "J_meV": 0.5}]}, "structure": {"cell": {"a": 10.595, "c": 8.873}, "sites": [["Rb", "18f", 0.0459, 0.2553, 0.6651], ["Pa", "3a", 0, 0, 0], ["O", "18f", 0.0357, 0.1842, 0.1403]], "relaxed_in": "r²SCAN", "starting_structure": "a guess, made by putting other elements into another crystal's structure, and relaxing or resizing it with learned potentials"}, "ground_state": {"method": "r²SCAN", "program": "dft", "energy_above_hull_meV_per_atom": 18, "magnetic_order": "ferromagnetic", "kind_of_order_is_decided_in_this_method": false}, "notes_on_the_results": {"notes": ["No d or f shell in it has a moment of over 0.25 μB, so the model takes the atoms with the largest moments for its spins. Such moments needn't act as rigid spins, so its temperatures may be far off.", "An oxide or a halide without a gap is often a false metal, whose couplings can be far from the real crystal's.", "In this calculation it is a metal.", "All of one atom's couplings add up to: O +26.9 meV. The model fades them out between 12 and 24 Å, and each sum is of the faded ones, though the chief couplings are given whole.", "In the model this order is stable against every small turn, so no spiral, canting or other order lies lower.", "Moments this small change their size as they turn, which the model leaves out, so the temperatures may be wrong by a factor of two or more.", "The magnons are from linear spin-wave theory without anisotropy. The higher magnons would be broadened by the electrons' spin flips. The model holds these small moments at a fixed size, so its magnons may be far off.", "The response is on a k-mesh of 325 points, with a smearing of 0.1 eV.", "A metal's distant couplings converge slowly. In our test on 142 metals of up to 16 atoms, by the force theorem, a k-mesh 1.5 times as fine, with the couplings faded out by 36 Å, changed the mean-field temperature by a median 1%. It changed those stiffnesses and magnon speeds that we would give as values by a median 3%, and one in ten by over 14%, and it reversed the order's stability against small turns in 9 of the metals.", "The remaining notes are on the crystal's structure and ground state.", "The magnetic order is undecided, since a rougher run with opposed spins, which are slight within the atomic spheres, ended near or below parallel spins and wasn't followed up.", "The ground state's Fermi level lies about 0.1 eV below a gap of about 2.4 eV, with 1 hole between them for every 13 atoms.", "Spin–orbit coupling takes the ground state's density of states at the Fermi level from 0.76 to 0.48 per eV per atom. So large a change may come from a sharp peak, and is then unreliable."]}, "run_times": {"this_property": ["r²SCAN single point (13 atoms, 4×4×4 k-mesh, spin-polarised, light settings): 18 s on 4 vCPUs (Intel Xeon).", "r²SCAN single point with exchange couplings (13 atoms, 325 k-points, spin-polarised): 9.8 min on 8 vCPUs (Intel Xeon).", "UppASD, classical Heisenberg Monte Carlo temperature scan with the model's ground state and spin waves (6 spins and 3,609 couplings per cell, supercells of some thousands of spins): 5.3 min on 2 vCPUs (AMD EPYC).", "Together these used 90 vCPU-minutes."]}}